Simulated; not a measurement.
{"series": "Wet etching by water, helped by ethylenediamine, with 3 further water molecules: SiF₃ bound to a bridging C", "what_changes": "the group that leaves", "about": "These values are gathered from the members' own records, and the series may have further members that aren't given here. A pair of members is compared in the methods that have both. The methods disagree on it if two put it in opposite orders, each by more than any stated margin, and it's otherwise too close to tell if one is within that margin. Signs are counted likewise. A percentage is null where the mean size is within the margin. Agreement between methods doesn't show that they're right.", "quantities": [{"quantity": "the free-energy barrier at 25 °C, in kJ/mol, as the largest rise from the separate reactants, their complex or an intermediate", "methods_and_checks": ["Each cluster is a free molecule, whose name gives the bond that breaks after a dash, or as atoms 1 and 2 of its SMILES, and one step's rate isn't a film's etch rate. The functionals' values are def2-TZVPD single points by PySCF 2.15.1, in SMD water unless another continuum is named, on B3LYP-D4's structures, which a learned potential proposed, and with B3LYP-D4's vibrations. Any CCSD(T) is Psi4 1.11's DLPNO, with MP2's correction to the basis limit and ωB97M-V's solvation. The separate reactants are the cluster alone, and the etchant with its waters, each at 1 mol/L but for water, which is pure. Every method's barrier is along the path whose top is the lowest found by ωB97M-V, though it may start from a minimum beside that path, and every method's highest free energy is on that same path, which needn't be the lowest by the other methods. These calculations missed their check against measurements. ωB97M-V's barriers are 13 kJ/mol (17%) off on average for molecules in water, and order 49 of 53 clearly different pairs rightly, but its differences are about as far off as the measured ones are large. Against films' etch rates it's 27 kJ/mol (30%) off for Si, Ge and their compounds, and 44 (54%) too low for metals' oxides. It orders only 24 of 35 clear pairs of films rightly, and wrongly makes nitride faster than silica in dilute HF, and Ge slower than Si in H₂O₂.", "Water's own path also runs in such a bath, so a barrier above water's doesn't mean that this etchant slows the step."], "members": [{"member": "SiF₃–CH₃", "note": "Associative.", "ωB97M-V": 136.9, "PBE0-D3(BJ)": 137.6, "r²SCAN-D4": 124.7, "LC-ωPBE-D3(BJ)": 141.7, "ωB97M-V in C-PCM": 140.7}, {"member": "SiF₃–CH₂SiH₃", "note": "Associative.", "ωB97M-V": 134.5, "PBE0-D3(BJ)": 133.4, "r²SCAN-D4": 124.8, "LC-ωPBE-D3(BJ)": 141.9, "ωB97M-V in C-PCM": 138.0}], "agreement": {"margin": 4.0, "all methods": {"on_each_member's_sign": {"agree": 2, "disagree": 0}, "on_each_pair's_order": {"agree": 0, "disagree": 0, "too_close_to_tell": 1}}, "PBE0-D3(BJ) against ωB97M-V": {"on_each_member's_sign": {"agree": 2, "disagree": 0}, "on_each_pair's_order": {"agree": 0, "disagree": 0, "too_close_to_tell": 1}, "mean_difference": -0.2, "mean_absolute_difference_as_percent_of_the_mean_size": 0.7, "mean_absolute_difference_in_changes_between_members_as_percent_of_their_mean_size": null}, "r²SCAN-D4 against ωB97M-V": {"on_each_member's_sign": {"agree": 2, "disagree": 0}, "on_each_pair's_order": {"agree": 0, "disagree": 0, "too_close_to_tell": 1}, "mean_difference": -11.0, "mean_absolute_difference_as_percent_of_the_mean_size": 8.1, "mean_absolute_difference_in_changes_between_members_as_percent_of_their_mean_size": null}, "LC-ωPBE-D3(BJ) against ωB97M-V": {"on_each_member's_sign": {"agree": 2, "disagree": 0}, "on_each_pair's_order": {"agree": 0, "disagree": 0, "too_close_to_tell": 1}, "mean_difference": 6.1, "mean_absolute_difference_as_percent_of_the_mean_size": 4.5, "mean_absolute_difference_in_changes_between_members_as_percent_of_their_mean_size": null}, "ωB97M-V in C-PCM against ωB97M-V": {"on_each_member's_sign": {"agree": 2, "disagree": 0}, "on_each_pair's_order": {"agree": 0, "disagree": 0, "too_close_to_tell": 1}, "mean_difference": 3.65, "mean_absolute_difference_as_percent_of_the_mean_size": 2.7, "mean_absolute_difference_in_changes_between_members_as_percent_of_their_mean_size": null}}}, {"quantity": "the path's highest free energy above the separate reactants at 25 °C, in kJ/mol", "methods_and_checks": ["Each cluster is a free molecule, whose name gives the bond that breaks after a dash, or as atoms 1 and 2 of its SMILES, and one step's rate isn't a film's etch rate. The functionals' values are def2-TZVPD single points by PySCF 2.15.1, in SMD water unless another continuum is named, on B3LYP-D4's structures, which a learned potential proposed, and with B3LYP-D4's vibrations. Any CCSD(T) is Psi4 1.11's DLPNO, with MP2's correction to the basis limit and ωB97M-V's solvation. The separate reactants are the cluster alone, and the etchant with its waters, each at 1 mol/L but for water, which is pure. Every method's barrier is along the path whose top is the lowest found by ωB97M-V, though it may start from a minimum beside that path, and every method's highest free energy is on that same path, which needn't be the lowest by the other methods. These calculations missed their check against measurements. ωB97M-V's barriers are 13 kJ/mol (17%) off on average for molecules in water, and order 49 of 53 clearly different pairs rightly, but its differences are about as far off as the measured ones are large. Against films' etch rates it's 27 kJ/mol (30%) off for Si, Ge and their compounds, and 44 (54%) too low for metals' oxides. It orders only 24 of 35 clear pairs of films rightly, and wrongly makes nitride faster than silica in dilute HF, and Ge slower than Si in H₂O₂.", "Water's own path also runs in such a bath, so a barrier above water's doesn't mean that this etchant slows the step."], "members": [{"member": "SiF₃–CH₃", "ωB97M-V": 112.7, "PBE0-D3(BJ)": 116.4, "r²SCAN-D4": 99.6, "LC-ωPBE-D3(BJ)": 113.7, "ωB97M-V in C-PCM": 117.3}, {"member": "SiF₃–CH₂SiH₃", "ωB97M-V": 104.6, "PBE0-D3(BJ)": 106.7, "r²SCAN-D4": 94.0, "LC-ωPBE-D3(BJ)": 110.0, "ωB97M-V in C-PCM": 109.5}], "agreement": {"margin": 4.0, "all methods": {"on_each_member's_sign": {"agree": 2, "disagree": 0}, "on_each_pair's_order": {"agree": 0, "disagree": 0, "too_close_to_tell": 1}}, "PBE0-D3(BJ) against ωB97M-V": {"on_each_member's_sign": {"agree": 2, "disagree": 0}, "on_each_pair's_order": {"agree": 1, "disagree": 0}, "mean_difference": 2.9, "mean_absolute_difference_as_percent_of_the_mean_size": 2.7, "mean_absolute_difference_in_changes_between_members_as_percent_of_their_mean_size": 19.8}, "r²SCAN-D4 against ωB97M-V": {"on_each_member's_sign": {"agree": 2, "disagree": 0}, "on_each_pair's_order": {"agree": 1, "disagree": 0}, "mean_difference": -11.9, "mean_absolute_difference_as_percent_of_the_mean_size": 10.9, "mean_absolute_difference_in_changes_between_members_as_percent_of_their_mean_size": 30.9}, "LC-ωPBE-D3(BJ) against ωB97M-V": {"on_each_member's_sign": {"agree": 2, "disagree": 0}, "on_each_pair's_order": {"agree": 0, "disagree": 0, "too_close_to_tell": 1}, "mean_difference": 3.2, "mean_absolute_difference_as_percent_of_the_mean_size": 2.9, "mean_absolute_difference_in_changes_between_members_as_percent_of_their_mean_size": 54.3}, "ωB97M-V in C-PCM against ωB97M-V": {"on_each_member's_sign": {"agree": 2, "disagree": 0}, "on_each_pair's_order": {"agree": 1, "disagree": 0}, "mean_difference": 4.75, "mean_absolute_difference_as_percent_of_the_mean_size": 4.4, "mean_absolute_difference_in_changes_between_members_as_percent_of_their_mean_size": 3.7}}}]}